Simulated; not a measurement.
{"series": "The cleavage of fcc crystals on (1 1 1), with Sb on their sites, 1 in 4 cells", "what_changes": "the crystal", "about": "These values are gathered from the members' own records, and the series may have further members that aren't given here. A pair of members is compared in the methods that have both. The methods disagree on it if two put it in opposite orders, each by more than any stated margin, and it's otherwise too close to tell if one is within that margin. Signs are counted likewise. A percentage is null where the mean size is within the margin. Agreement between methods doesn't show that they're right.", "quantities": [{"quantity": "the change in the relaxed work of separation, in eV for each guest", "methods_and_checks": ["The work of separation is the energy to part the crystal at a cut, per unit area, and so is the sum of the two new faces' energies. The rigid one moves the two sides apart with no atom relaxed, and the traction is its slope with the opening. The relaxed work's change for each guest is the guest's energy on the new face less that in the crystal, which is the segregation energy in Rice and Wang's theory of embrittlement. A negative one weakens the crystal. The number of guests is fixed, as in a fast fracture, and every cell is neutral. r²SCAN relaxed a member in VASP 6.6.1 (a patched build), and any other functional is a single point on its structures, strained to its own lattice but for HSE06 and r²SCAN+rVV10. On the cases calculated so far, the main method missed its check against published measurements, most of them taken from abstracts or at second hand: against solutes' measured enthalpies of segregation to elements' surfaces, the sign was right in 63 of 69. The size was off by 85% (0.33 eV) at the median of 30, and typically 1.7 times the measured one, and the order was right in 87% of the pairs whose measurements differ by over 30%."], "members": [{"member": "Al", "r2SCAN": -1.5, "PBEsol": -1.11, "RPBE": -1.25, "r2SCAN+rVV10": -1.44}, {"member": "Cu", "r2SCAN": -2.09, "PBEsol": -1.91, "RPBE": -1.61, "r2SCAN+rVV10": -2.08}, {"member": "Rh", "note": "RPBE gave no result with the guests. The electrons didn't converge.", "r2SCAN": -1.53, "PBEsol": -1.58, "r2SCAN+rVV10": -1.58}], "agreement": {"margin": 0.03, "all methods": {"on_each_member's_sign": {"agree": 3, "disagree": 0}, "on_each_pair's_order": {"agree": 2, "disagree": 0, "too_close_to_tell": 1}}, "PBEsol against r2SCAN": {"on_each_member's_sign": {"agree": 3, "disagree": 0}, "on_each_pair's_order": {"agree": 2, "disagree": 0, "too_close_to_tell": 1}, "mean_difference": 0.173, "mean_absolute_difference_as_percent_of_the_mean_size": 12.1, "mean_absolute_difference_in_changes_between_members_as_percent_of_their_mean_size": 74.6}, "r2SCAN+rVV10 against r2SCAN": {"on_each_member's_sign": {"agree": 3, "disagree": 0}, "on_each_pair's_order": {"agree": 2, "disagree": 0, "too_close_to_tell": 1}, "mean_difference": 0.00667, "mean_absolute_difference_as_percent_of_the_mean_size": 2.3, "mean_absolute_difference_in_changes_between_members_as_percent_of_their_mean_size": 18.6}, "RPBE against r2SCAN": {"on_each_member's_sign": {"agree": 2, "disagree": 0}, "on_each_pair's_order": {"agree": 1, "disagree": 0}, "mean_difference": 0.365, "mean_absolute_difference_as_percent_of_the_mean_size": 20.3, "mean_absolute_difference_in_changes_between_members_as_percent_of_their_mean_size": 39.0}}}, {"quantity": "the change in the peak of the rigid traction, in per cent", "methods_and_checks": ["The work of separation is the energy to part the crystal at a cut, per unit area, and so is the sum of the two new faces' energies. The rigid one moves the two sides apart with no atom relaxed, and the traction is its slope with the opening. The relaxed work's change for each guest is the guest's energy on the new face less that in the crystal, which is the segregation energy in Rice and Wang's theory of embrittlement. A negative one weakens the crystal. The number of guests is fixed, as in a fast fracture, and every cell is neutral. r²SCAN relaxed a member in VASP 6.6.1 (a patched build), and any other functional is a single point on its structures, strained to its own lattice but for HSE06 and r²SCAN+rVV10. On the cases calculated so far, the main method missed its check against published measurements, most of them taken from abstracts or at second hand: against solutes' measured enthalpies of segregation to elements' surfaces, the sign was right in 63 of 69. The size was off by 85% (0.33 eV) at the median of 30, and typically 1.7 times the measured one, and the order was right in 87% of the pairs whose measurements differ by over 30%."], "members": [{"member": "Al", "r2SCAN": -31.8, "PBEsol": -24.3, "RPBE": -28.0, "r2SCAN+rVV10": -30.1}, {"member": "Cu", "r2SCAN": -33.0, "PBEsol": -28.5, "RPBE": -30.7, "r2SCAN+rVV10": -30.3}, {"member": "Rh", "note": "RPBE gave no result with the guests. The electrons didn't converge.", "r2SCAN": -18.6, "PBEsol": -18.2, "r2SCAN+rVV10": -17.7}], "agreement": {"margin": 1.0, "all methods": {"on_each_member's_sign": {"agree": 3, "disagree": 0}, "on_each_pair's_order": {"agree": 2, "disagree": 0, "too_close_to_tell": 1}}, "PBEsol against r2SCAN": {"on_each_member's_sign": {"agree": 3, "disagree": 0}, "on_each_pair's_order": {"agree": 3, "disagree": 0}, "mean_difference": 4.13, "mean_absolute_difference_as_percent_of_the_mean_size": 14.9, "mean_absolute_difference_in_changes_between_members_as_percent_of_their_mean_size": 49.3}, "r2SCAN+rVV10 against r2SCAN": {"on_each_member's_sign": {"agree": 3, "disagree": 0}, "on_each_pair's_order": {"agree": 2, "disagree": 0, "too_close_to_tell": 1}, "mean_difference": 1.77, "mean_absolute_difference_as_percent_of_the_mean_size": 6.4, "mean_absolute_difference_in_changes_between_members_as_percent_of_their_mean_size": 12.5}, "RPBE against r2SCAN": {"on_each_member's_sign": {"agree": 2, "disagree": 0}, "on_each_pair's_order": {"agree": 1, "disagree": 0}, "mean_difference": 3.05, "mean_absolute_difference_as_percent_of_the_mean_size": 9.4, "mean_absolute_difference_in_changes_between_members_as_percent_of_their_mean_size": 125.0}}}]}